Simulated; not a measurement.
{"reaction": "SiH2Cl2 + Zn(C2H5)2 → SiHCl2CH2CH3 + ZnH(C2H5)", "what": "Exchange of ligands in the gas: H on Si changes places with C2H5 on the Zn of Zn(C2H5)2.", "about": "One reaction of two uncharged molecules in the gas. The first is a precursor for atomic layer or chemical vapour deposition, a fragment of one or the product of its earlier exchanges, and the other a co-reactant, etchant, by-product or radical that it may meet. Such reactions run where doses overlap, and are only analogues of those on a surface. The reaction was listed by rule, so the same pair may react faster in another way, and its molecules may never have been made. Each is taken as a monomer, though some, such as BH3 and many of Al's, dimerise. Formulas show which atoms are joined, and no multiple bonds.", "method": {"program": "PySCF 2.15.1, in Gaussian basis sets with density fitting. Elements beyond Kr have scalar-relativistic core potentials, and lighter ones no relativity.", "search": "The learned potential OrbMol-v2 searched each molecule's shapes, conformers and spins. It sought the path from random guesses with the bonds half made, and by drawing the free molecules together, and followed each saddle down on both sides. Isomers of one complex are taken to interconvert freely.", "structures": "The lowest few forms of each molecule and the lowest path's saddles were relaxed in ωB97X-D3(BJ), in def2-TZVP with def2-SVP on C and H. So were that path's intermediates, and the reactants' complex and the deepest one where the potential binds them by over 34 kJ/mol, in one whole spin. That functional also gave the harmonic vibrations (by finite differences), the dipoles, the Mayer bond orders and the Hirshfeld charges, whose free atoms are spherical, spin-restricted Hartree–Fock ones.", "energies": "Single points on those structures in def2-TZVPD, with no counterpoise correction. ωB97M-V is the main method, and each molecule has the spin that is lowest in it. Open shells are unrestricted, and so is a singlet saddle, pair's complex or molecule with a partly filled d shell, where ωB97X-D3(BJ) finds that lower. Those states were tested for stability only in that functional, from which the others start. The d⁰ molecules of Cr, Ru and Os were tested too, unless a doubt says otherwise, but are taken as open shells only where all four functionals prefer that by 8 kJ/mol or more, since exact exchange favours it. Other singlet molecules are restricted and untested. r²SCAN has no exact exchange, and usually puts barriers too low. Spin–orbit coupling is left out, but for the levels of free O, OH and halogen atoms, which are from separate first-order PBE0 runs in our DFT code.", "CCSD(T)": "On restricted Hartree–Fock orbitals with a frozen core, in def2-TZVPP, plus MP2's change on going to def2-QZVPP. It isn't extrapolated to a complete basis. Transition metals' outer s and p shells, and the d shells of Ga to Br and In to I, are correlated in these valence bases with no counterpoise correction, which overbinds their saddles and complexes (by up to 26 kJ/mol, or 39%, in a few tests in MP2).", "thermal_terms": "Ideal gases at 1 bar, of rigid rotors with unscaled harmonic vibrations, each in one conformer. The entropy of modes under about 100 cm⁻¹ is damped by Grimme's formula. All the methods share these terms.", "rates": "Transition-state theory from the free reactants over each saddle, with Eckart's tunnelling. That is in series with their meeting, as hard spheres 5 Å across, and with the products' parting, by detailed balance with such a meeting (or for a single product, with its falling apart at kT/h). They're forward rates, in the limit of high pressure, with any complex in a steady state. An error of 10 kJ/mol changes one eightfold at 300 °C. The shared entropies' error can be tenfold too, and isn't in the spread."}, "known_errors": ["Against measurements on small molecules, ωB97M-V missed three of our five marks. Its reaction enthalpies are off by 7 kJ/mol on average (8%) in 27 cases with no transition metal, which passed, and by 20 (24%) in 14 with one, which missed. Its 16 rates of abstraction are off threefold on average, which passed. Its 12 other rates are off twentyfold, and their changes between like cases by 106%, which missed. The worst are its only two of transition metals: Ti(NMe2)4 with NH3 is ten million times too slow, for no known reason, and Fe(CO)4 with H2, which changes spin, 20,000 times too fast. Its 20 activation energies are off by 7 kJ/mol (42%), which missed. In that order CCSD(T), which lacks that Ti case, is off by 6%, 16%, elevenfold, eightfold and 21%. Four more cases have no calculated rate. Nearly all the rates are of silanes and germanes, and none is of Mo, W, Ru, Rh or Ir, nor of an exchange between centres, a silylation, an addition to an oxo or a transfer of O.", "In 47 random cases with a rate, most of them small, a separate search from other random starts gave one over ten times higher in 1 (2%), by 300,000 times, and over ten times lower in 2.", "DFT refines only the potential's lowest saddle for a stage, unless that fails. "], "molecules": {"SiH2Cl2": {"spin": "singlet", "reacting_bonds": ["Si–H 1.47 Å, order 0.94"], "charges_e": ["Si +0.35"], "dipole_D": 1.23, "symmetry_number": 2}, "Zn(C2H5)2": {"spin": "singlet", "reacting_bonds": ["Zn–C 1.96 Å, order 0.97"], "charges_e": ["Zn +0.48"], "dipole_D": 0.13, "symmetry_number": 2}, "SiHCl2CH2CH3": {"spin": "singlet", "reacting_bonds": ["Si–C 1.85 Å, order 1.10"], "charges_e": ["Si +0.36"], "dipole_D": 2.12, "symmetry_number": 1}, "ZnH(C2H5)": {"spin": "singlet", "reacting_bonds": ["Zn–H 1.54 Å, order 0.94"], "charges_e": ["Zn +0.41"], "dipole_D": 0.54, "symmetry_number": 1}}, "reaction_enthalpy_at_298_K_kJ_mol": {"ωB97M-V": -46.7, "PW6B95-D3(BJ)": -42.1, "PBE0-D3(BJ)": -44.5, "r²SCAN-D4": -43.3, "CCSD(T)": -32.8, "range": "13.9 kJ/mol, 33% of their mean size", "signs": "agree"}, "of_which_zero_point_kJ_mol": -1.2, "reaction_entropy_at_298_K_J_mol_K": -8.5, "ωB97M-V_reaction_free_energy_at_1_bar_kJ_mol": {"100 °C": -43.9, "200 °C": -43.8, "300 °C": -43.8, "400 °C": -43.9}, "paths": [{"whole_spin": "singlet", "tries": 200, "path": "The lowest found. A lower one may exist.", "stages": [{"saddle_between": "the reactants' complex and the products' complex, by descents in DFT", "imaginary_mode_cm-1": "96i", "enthalpy_over_the_free_reactants_at_298_K_kJ_mol": {"ωB97M-V": 98.9, "PW6B95-D3(BJ)": 91.6, "PBE0-D3(BJ)": 85.7, "r²SCAN-D4": 86.5, "CCSD(T)": 96.4, "range": "13.2 kJ/mol, 14% of their mean size", "signs": "agree"}, "of_which_zero_point_kJ_mol": 3.9, "entropy_at_298_K_J_mol_K": -187.5, "parting": ["Si–H 1.61 Å, order 0.52", "Zn–C 2.19 Å, order 0.36"], "forming": ["Si–C 2.12 Å, order 0.70", "Zn–H 1.69 Å, order 0.43"], "other_bonds_between_the_two": ["Si–Zn 2.53 Å, order 0.33"], "charge_on_the_first_reactants_atoms_e": -0.24, "structure_Å": "Cl 0.00 0.00 0.00; Si 2.12 0.37 0.15; H 2.07 -1.08 0.85; H 1.91 1.58 0.98; Cl 2.45 0.33 -1.89; Zn 3.59 -1.10 1.60; C 4.67 -2.05 2.91; H 4.96 -3.02 2.47; H 4.04 -2.29 3.78; C 5.92 -1.26 3.34; H 6.57 -1.02 2.48; H 5.65 -0.30 3.82; H 6.53 -1.82 4.06; C 4.20 0.68 0.48; H 4.52 0.98 1.50; H 4.05 1.66 0.01; C 5.33 -0.05 -0.26; H 5.57 -1.05 0.16; H 6.27 0.52 -0.23; H 5.06 -0.22 -1.31"}]}], "rates": {"°C": [100, 200, 300, 400], "log10_rate_constant_cm3_per_molecule_and_s": {"ωB97M-V": [-30.1, -27.0, -25.0, -23.5], "PW6B95-D3(BJ)": [-29.1, -26.2, -24.3, -23.0], "PBE0-D3(BJ)": [-28.3, -25.6, -23.8, -22.5], "r²SCAN-D4": [-28.4, -25.7, -23.9, -22.6], "CCSD(T)": [-29.7, -26.7, -24.8, -23.3], "range": [1.8, 1.4, 1.2, 1.0]}, "ωB97M-V_log10_chance_per_collision": [-20.6, -17.5, -15.6, -14.1], "ωB97M-V_limited_at_300_°C_by": "a saddle", "ωB97M-V_tunnelling_factor_at_the_highest_saddle": [1.0, 1.0, 1.0, 1.0]}, "run_times": ["search over shapes, conformers and spins, with the learned potential OrbMol-v2, 4 runs (5 to 15 atoms): 13 to 30 s each on 4 vCPUs (AMD EPYC, Intel Xeon).", "ωB97X-D3(BJ) relaxations and vibrations, and single points in four functionals, in PySCF, 2 runs (5 to 9 atoms): 66 to 127 s each on 4 vCPUs (AMD EPYC).", "ωB97X-D3(BJ) relaxations and vibrations, and single points in four functionals, in PySCF, 2 runs (11 to 15 atoms): 283 to 303 s each on 8 vCPUs (AMD EPYC).", "search for a reaction's path, with the learned potential OrbMol-v2, 2 runs (20 atoms): 316 to 739 s each on 16 vCPUs (AMD EPYC, Intel Xeon).", "ωB97X-D3(BJ) saddle search and vibrations, and single points in four functionals, in PySCF (20 atoms): 3,128 s on 8 vCPUs (AMD EPYC).", "CCSD(T) in a triple-zeta basis, and MP2 in that and a quadruple-zeta one, in PySCF (20 atoms): 6,112 s on 32 vCPUs (AMD EPYC).", "CCSD(T) in a triple-zeta basis, and MP2 in that and a quadruple-zeta one, in PySCF (5 atoms): 63 s on 4 vCPUs (AMD EPYC).", "CCSD(T) in a triple-zeta basis, and MP2 in that and a quadruple-zeta one, in PySCF (15 atoms): 1,568 s on 16 vCPUs (AMD EPYC).", "CCSD(T) in a triple-zeta basis, and MP2 in that and a quadruple-zeta one, in PySCF, 2 runs (9 to 11 atoms): 245 to 360 s each on 8 vCPUs (AMD EPYC)."]}